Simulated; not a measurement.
{"material": "P6/mmm TaB₂(10-12) on P4/nmm BaHBr(001)", "family": "metals on semiconductors and insulators", "design": {"substrate": "BaHBr", "film": "TaB2", "fit": 1}, "method": "One abrupt interface between two stoichiometric slabs in vacuum, at 0 K, with the film strained to the substrate. Indices are on the axes of each space group's standard setting. Each crystal was relaxed beforehand in r²SCAN+rVV10 in VASP. The learned potential PET-MAD ranked its faces and endings, and with D3 chose the arrangement, and but for magnetic metals and some other magnets set the film's thinning and inner displacements and each slab's far face, which DFT holds as they are. r²SCAN+rVV10 in our DFT code (PAW, 480 eV, dipole correction) relaxed up to 6 Å on each side of the interface, and the same atoms of each slab alone, for up to three pairs of endings. The values are those of the pair with the highest work of separation less the cost of its two cuts, which is the potential's less what the bare slabs gain in DFT. Band edges are those of the unstrained bulk crystals in HSE06, plus any spin–orbit shift from r²SCAN in VASP, lined up by the atoms' potentials in each slab's middle, and followed to the interface along any field there.", "check_against_measurements": {"summary": "The barriers were compared with published measurements on 249 pairs, whatever face was measured and with a pair's two barriers related by its measured gap, and were 0.45 eV off for electrons and 0.53 for holes (root mean square), with the largest misses on wide gaps. Their differences between two substrates under one metal beat predicting none, though for electrons only narrowly without the gaps of over 5 eV, but those between two metals on one substrate didn't: they were 0.44 eV off against 0.38, though 70% of those measured at 0.2 eV or more had the right sign. The works were compared with those of 62 pairs, mostly from liquid drops on ceramics or glass and then raised by 28% (the median by which the solid metals' calculated surface energies exceed their liquids' measured surface tensions), and were 0.76 J/m² too high on average, most of all on nitrides, SiC and diamond, and their differences were worse than predicting none (1.04 against 0.54 J/m²). The dipole is unchecked. Where two metals' barriers were calculated to differ by 0.65 eV or more, the measured difference was typically a third of that, so a ranking of metals is the calculation's, and may not hold in real contacts. The 25 electron barriers that were calculated at 0.6 eV or less, with 1.5 eV or more for holes, were 0.5 eV too low on average. About a fifth of the library was added after this comparison: most of its magnets, ordered alloys and semimetals, every crystal of over 24 atoms, and those with Pr, Nd or a noble gas. Eleven electron barriers with those metals, seven of them Cr's, were then 0.77 eV off, or 0.43 without Cr on BN, which was 2.2 eV too low. Three more were stopped unfinished.", "properties": {"electron barrier": {"bar": "missed, with an error in a change of substrate of 0.63 eV, against a bar of 0.40 and 1.31 for predicting no change", "least_change_taken_as_resolved": "0.65 eV"}, "hole barrier": {"bar": "missed, with an error in a change of substrate of 0.80 eV, against a bar of 0.40 and 1.71 for predicting no change", "least_change_taken_as_resolved": "0.8 eV"}}, "failed": {"a barrier's change between two metals on one substrate": "an error of 0.44 eV, against a bar of 0.40 and 0.38 for predicting no change", "work of separation": "an error in a change of 1.04 J/m², against a bar of 0.45 and 0.54 for predicting no change"}}, "known_limit": "Against measurements of liquid metals on crystals with a gap, this method's works of separation did worse than predicting no change. They are those of ideal, clean faces, and can be many times the measured ones, above all on diamond, SiC and nitrides.", "warnings": ["Nothing tests whether the two crystals would react, or whether this interface could be grown. Other faces, endings or oxygen contents can give very different values."], "substrate": {"formula": "BaHBr", "space_group": "P4/nmm", "lattice_lengths_A": [4.518, 4.518, 7.338], "face": "(001)", "cells_in_the_ending": 1, "outer_planes_before_relaxing": "Br, Ba at 1.1 Å, H₂ at 2.5 Å", "hse06_gap_eV": 4.08, "r2scan_rvv10_gap_without_spin_orbit_coupling_eV": 3.44, "spin_orbit_coupling_included": true, "bare_ionisation_energy_eV": 6.38, "bare_electron_affinity_eV": 2.3}, "film": {"formula": "TaB2", "space_group": "P6/mmm", "lattice_lengths_A": [3.082, 3.082, 3.31], "face": "(10-12)", "cells_in_the_ending": 1, "outer_planes_before_relaxing": "Ta, B at 0.5 Å, B at 0.9 Å, Ta at 1.4 Å", "note": "The lattice lengths are the unstrained crystal's, and the bare levels the strained film's.", "bare_work_function_eV": 4.11}, "fit": "2 cells of TaB₂(10-12) on 2 of BaHBr(001), with [10-1-1] along [110], in 40.8 Å² and 84 atoms; the film is strained by +3.6% and +1.7% in the plane and −1.0% along its normal", "values": {"electron_barrier_eV": 1.59, "hole_barrier_eV": 2.49, "work_of_separation_J_per_m2": 0.79, "shortest_distance_across_A": 2.8, "interface_dipole_eV": 0.22}, "standard_errors": {}, "definitions": {"electron_barrier_eV": "The substrate's conduction edge less the Fermi level.", "hole_barrier_eV": "The Fermi level less the substrate's valence edge.", "work_of_separation_J_per_m2": "The energy to part the interface into two relaxed slabs, with the film still strained.", "shortest_distance_across_A": "The shortest distance between an atom of the substrate and one of the film.", "interface_dipole_eV": "How far joining raises the film's levels against the substrate's, from where a common vacuum level puts them."}, "search": ["the learned potential PET-MAD, with D3's dispersion, relaxed 32 placings of 2 pairs of endings, and has a work of separation of 0.68 J/m² for this one", "BaHBr ends, before relaxing and in one cell of its face, in Br, Ba at 1.1 Å, H₂ at 2.5 Å", "TaB₂ ends, before relaxing and in one cell of its face, in Ta, B at 0.5 Å, B at 0.9 Å, Ta at 1.4 Å"], "other_endings": ["in the same DFT with TaB₂ ending in B, B at 0.5 Å, Ta at 0.9 Å, B at 1.4 Å, which ranks 0.38 J/m² behind: electron barrier 2.36 eV, hole barrier 1.72 eV, dipole +0.35 eV and work of separation 0.41 J/m² (its joined cell's furthest atom, of Br, moved 0.51 Å)"], "bonding": "shortest distance across 2.80 Å (Ta–Br, the film's atom first); contacts within 1.17 times their covalent radii and 0.7 Å of both atoms' shortest: Ta–Br 4.9 per nm² at 2.80 Å", "structure": {"cell_A": [[4.518, 4.518, 0.0], [-4.518, 4.518, 0.0], [0.0, 0.0, 46.08]], "symbols": "Br Ba H H Ba Br Br Ba H H Ba Br Br Ba H H Ba Br Br Ba H H Ba Br Br Ba H H Ba Br Br Ba H H Ba Br B B Ta B B Ta B B Ta B B Ta B B Ta B B Ta B B Ta B B Ta B B Ta B B Ta B B Ta B B Ta B B Ta B B Ta B B Ta B B Ta", "substrate_atoms": 36, "positions_from_the_learned_potential_A": [[-2.26, 4.52, 6.86], [0.0, 2.26, 8.03], [0.0, 9.04, 9.44], [2.25, 2.26, 9.44], [-2.26, 4.52, 10.86], [0.0, 2.26, 11.94], [-2.26, 4.52, 14.24], [0.0, 2.26, 15.33], [0.0, 0.0, 16.76], [2.26, 2.26, 16.76], [-2.26, 4.52, 18.19], [0.0, 2.26, 19.28], [-2.26, 4.52, 21.57], [-0.0, 2.26, 22.58], [-0.03, 0.09, 24.09], [2.17, 2.28, 24.09], [-2.26, 4.51, 25.43], [0.03, 2.26, 26.73], [2.26, 4.52, 6.86], [0.0, 6.78, 8.03], [0.0, 4.52, 9.44], [2.25, 6.78, 9.44], [2.25, 4.52, 10.86], [0.0, 6.78, 11.94], [2.26, 4.52, 14.24], [0.0, 6.78, 15.33], [0.0, 4.52, 16.76], [-2.26, 2.26, 16.76], [2.26, 4.52, 18.19], [0.0, 6.78, 19.28], [2.26, 4.52, 21.57], [-0.0, 6.78, 22.74], [0.03, 4.42, 24.09], [-2.16, 2.22, 24.09], [2.25, 4.51, 25.56], [-0.0, 6.77, 26.18], [-0.2, 8.79, 39.22], [-0.77, 1.45, 38.97], [2.14, 4.35, 38.42], [0.37, 2.59, 38.2], [-0.22, 4.26, 37.76], [-4.16, 4.83, 37.07], [-1.39, 7.6, 36.66], [2.57, 4.79, 36.2], [0.86, 3.08, 35.77], [-0.83, 1.38, 35.28], [-1.41, 3.07, 34.82], [-0.87, 8.13, 34.38], [-2.58, 6.41, 33.92], [1.35, 3.57, 33.45], [-0.37, 1.85, 32.97], [2.44, 4.66, 32.52], [1.86, 6.34, 32.06], [-2.11, 6.9, 31.62], [-3.8, 5.19, 31.14], [0.14, 2.35, 30.67], [2.93, 5.15, 30.27], [1.29, 3.51, 29.6], [0.66, 5.12, 29.34], [-1.02, 3.51, 29.0], [2.06, 6.53, 39.22], [-3.03, 3.71, 38.97], [-0.12, 6.61, 38.42], [-1.89, 4.85, 38.2], [-2.48, 6.51, 37.76], [-1.9, 2.57, 37.07], [0.87, 5.35, 36.66], [0.31, 7.05, 36.2], [-1.39, 5.34, 35.77], [-3.09, 3.64, 35.28], [-3.67, 5.33, 34.82], [1.39, 5.87, 34.38], [-0.32, 4.15, 33.92], [-0.91, 5.83, 33.45], [-2.63, 4.11, 32.98], [0.18, 6.92, 32.51], [-0.39, 8.6, 32.06], [0.16, 4.63, 31.62], [-1.55, 2.93, 31.14], [-2.11, 4.63, 30.73], [0.7, 7.44, 30.24], [-0.95, 5.79, 29.57], [-1.62, 7.39, 29.34], [-3.22, 5.71, 29.0]], "relaxed_positions_A": [[-2.26, 4.52, 6.86], [0.0, 2.26, 8.03], [0.0, 9.04, 9.44], [2.25, 2.26, 9.44], [-2.26, 4.52, 10.86], [0.0, 2.26, 11.94], [-2.26, 4.52, 14.24], [0.0, 2.26, 15.33], [0.0, 0.0, 16.76], [2.26, 2.26, 16.76], [-2.26, 4.52, 18.19], [0.0, 2.26, 19.28], [-2.26, 4.52, 21.57], [0.01, 2.27, 22.58], [-0.02, 0.13, 24.1], [2.16, 2.31, 24.1], [-2.23, 4.54, 25.4], [0.03, 2.27, 26.81], [2.26, 4.52, 6.86], [0.0, 6.78, 8.03], [0.0, 4.52, 9.44], [2.25, 6.78, 9.44], [2.25, 4.52, 10.86], [0.0, 6.78, 11.94], [2.26, 4.52, 14.24], [0.0, 6.78, 15.33], [0.0, 4.52, 16.76], [-2.26, 2.26, 16.76], [2.26, 4.52, 18.19], [0.0, 6.78, 19.28], [2.26, 4.52, 21.57], [0.01, 6.79, 22.76], [0.05, 4.42, 24.1], [-2.12, 2.23, 24.1], [2.27, 4.53, 25.6], [0.04, 6.81, 26.18], [-0.3, 8.71, 39.29], [-0.87, 1.37, 39.04], [2.04, 4.27, 38.49], [0.27, 2.5, 38.27], [-0.32, 4.17, 37.83], [-4.26, 4.75, 37.14], [-1.49, 7.52, 36.72], [2.47, 4.71, 36.26], [0.76, 3.0, 35.83], [-0.94, 1.3, 35.34], [-1.51, 2.98, 34.89], [-0.97, 8.05, 34.44], [-2.67, 6.34, 33.98], [1.26, 3.5, 33.51], [-0.45, 1.79, 33.04], [2.37, 4.6, 32.58], [1.78, 6.28, 32.12], [-2.19, 6.84, 31.7], [-3.88, 5.12, 31.2], [0.06, 2.3, 30.73], [2.87, 5.1, 30.36], [1.28, 3.52, 29.6], [0.62, 5.12, 29.4], [-1.03, 3.52, 29.08], [1.96, 6.45, 39.29], [-3.13, 3.63, 39.04], [-0.22, 6.53, 38.49], [-1.99, 4.76, 38.27], [-2.58, 6.43, 37.83], [-2.0, 2.49, 37.14], [0.77, 5.26, 36.72], [0.21, 6.97, 36.26], [-1.5, 5.26, 35.83], [-3.19, 3.56, 35.34], [-3.77, 5.24, 34.89], [1.29, 5.79, 34.44], [-0.42, 4.08, 33.98], [-1.0, 5.76, 33.52], [-2.71, 4.05, 33.07], [0.09, 6.85, 32.56], [-0.47, 8.53, 32.12], [0.08, 4.57, 31.7], [-1.64, 2.87, 31.2], [-2.23, 4.53, 30.8], [0.6, 7.36, 30.32], [-0.9, 5.86, 29.13], [-1.64, 7.37, 29.4], [-3.24, 5.73, 29.08]], "largest_force_eV_per_A": 0.074}, "run_times": ["structure search with the learned potential PET-MAD and D3 (84 atoms): 119 s on 16 vCPUs (AMD EPYC).", "r²SCAN+rVV10 potentials and edges of a bulk crystal in our DFT code (6 atoms): 4 s on 16 vCPUs (AMD EPYC).", "HSE06 band edges of a bulk crystal in our DFT code (6 atoms): 5 s on 16 vCPUs (AMD EPYC).", "r²SCAN+rVV10 relaxation of a slab in our DFT code, 5 runs (36 to 84 atoms): 38 to 833 s each on 16 vCPUs (AMD EPYC, Intel Xeon).", "r²SCAN+rVV10 single point of a slab in our DFT code, 5 runs (36 to 84 atoms): 26 to 380 s each on 16 vCPUs (AMD EPYC, Intel Xeon)."]}